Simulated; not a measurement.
{"property": "segregation of a dopant, solute or vacancy to a planar fault", "host": "AlN", "host_structure": "wurtzite", "fault": "prismatic stacking fault on (1 1 -2 0), with a shift of 1/2[1 -1 0 1]", "guest": "Fe on a site of Al, neutral", "series": ["Guests on sites of Al at the prismatic stacking fault on (1 1 -2 0), with a shift of 1/2[1 -1 0 1] in wurtzite AlN"], "definition": "A segregation energy is that of the cell with the guest at a site, less that with it at the reference, 11.8 Å from the fault's middle. A negative one means that the fault binds the guest. The record is for this charge alone, which needn't be the stable one.", "method": "r²SCAN, with plane waves and PAW, in a fixed periodic cell of 240 sites, in which the faults lie 23 Å apart and the guest 10.0 Å from its images. The learned potential PET-MAD, which knows no charge, relaxed 24 starts, with the guest or its neighbours pushed off each site. r²SCAN relaxed every atom, from each ideal site, shaken and without symmetry. The plane waves faded out smoothly about a cutoff of 510 eV, with Gaussian smearing of 0.01 eV, and energies are taken to zero width. The k-mesh was 2×2×1, shifted off Γ. The DFT code's search for lower electronic states ran on each final structure, and included magnetic ones. HSE06 and PBEsol repeated the main sites as single points on r²SCAN's structures, at 480 and 480 eV. The structures were scaled by 1.002 for PBEsol, which brings the pure host to that functional's own volume. There is no spin–orbit coupling, and no vibration or temperature. Neighbours are listed out to 2.30 Å, or to 1.22 times the nearest one's distance if that is more.", "known_errors": "No segregation energy has been checked against a measurement. Wider or longer cells moved ten guests' energies by 0.003 eV (3%) on average, and at most by 0.019. A search with about three times the starts, and harder shakes, changed one of 32 cases drawn at random by over 0.01 eV: an interstitial H, by 0.08. None of those guests had a lone pair.", "segregation_energy_on_the_site_nearest_the_fault's_middle_eV": {"r2SCAN": -0.179, "HSE06": -0.151, "PBEsol": -0.176}, "agreement": "The methods agree on the sign. They span 0.028, or 17% of their mean size.", "sites": [{"height_ang": -0.9, "segregation_energy_eV": {"r2SCAN": -0.179, "HSE06": -0.151, "PBEsol": -0.176}, "r2SCAN": {"without_the_guest": {"neighbours_ang": "1 N at 1.863, 2 N at 1.898, 1 N at 1.947", "bader_charge_e": 2.49}, "neighbours_ang": "1 N at 1.930, 2 N at 1.963, 1 N at 2.050", "move_off_the_site_ang": 0.05, "bader_charge_e": 1.5, "moment_muB": 3.87, "gap_on_a_mesh_that_misses_the_band_edges_eV": 1.77}}, {"height_ang": -2.42, "segregation_energy_eV": {"r2SCAN": 0.082, "HSE06": 0.077, "PBEsol": 0.062}, "r2SCAN": {"without_the_guest": {"neighbours_ang": "1 N at 1.845, 1 N at 1.879, 2 N at 1.895", "bader_charge_e": 2.5}, "neighbours_ang": "1 N at 1.906, 1 N at 1.949, 1 N at 1.961, 1 N at 1.967", "move_off_the_site_ang": 0.01, "bader_charge_e": 1.53, "moment_muB": 3.88, "gap_on_a_mesh_that_misses_the_band_edges_eV": 2.2}}, {"height_ang": -3.98, "segregation_energy_eV": {"r2SCAN": -0.004}, "r2SCAN": {"without_the_guest": {"neighbours_ang": "3 N at 1.889, 1 N at 1.899", "bader_charge_e": 2.5}, "neighbours_ang": "2 N at 1.956, 1 N at 1.960, 1 N at 1.966", "move_off_the_site_ang": 0.0, "bader_charge_e": 1.53, "moment_muB": 3.89, "gap_on_a_mesh_that_misses_the_band_edges_eV": 2.29}}, {"height_ang": -5.53, "segregation_energy_eV": {"r2SCAN": 0.001}, "r2SCAN": {"without_the_guest": {"neighbours_ang": "3 N at 1.888, 1 N at 1.900", "bader_charge_e": 2.5}, "neighbours_ang": "3 N at 1.955, 1 N at 1.968", "move_off_the_site_ang": 0.01, "bader_charge_e": 1.53, "moment_muB": 3.89, "gap_on_a_mesh_that_misses_the_band_edges_eV": 2.32}}, {"height_ang": -10.19, "segregation_energy_eV": {"r2SCAN": 0.0}, "r2SCAN": {"without_the_guest": {"neighbours_ang": "3 N at 1.888, 1 N at 1.900", "bader_charge_e": 2.5}, "neighbours_ang": "3 N at 1.956, 1 N at 1.968", "move_off_the_site_ang": 0.01, "bader_charge_e": 1.53, "moment_muB": 3.89, "gap_on_a_mesh_that_misses_the_band_edges_eV": 2.32}}, {"height_ang": 11.75, "role": "the reference", "stands_at_eV": 0.0, "r2SCAN": {"without_the_guest": {"neighbours_ang": "3 N at 1.888, 1 N at 1.900", "bader_charge_e": 2.5}, "neighbours_ang": "3 N at 1.956, 1 N at 1.968", "move_off_the_site_ang": 0.01, "bader_charge_e": 1.53, "moment_muB": 3.89, "gap_on_a_mesh_that_misses_the_band_edges_eV": 2.32}}], "relaxation_volume_at_the_reference_from_the_cell's_pressure_r2SCAN_ang3": 2.6, "clean_fault_r2SCAN": {"energy_mJ_per_m2": 1136, "expansion_along_the_normal_ang": 0.19, "volume_for_each_site_ang3": 10.49}, "perfect_crystal_r2SCAN": {"space_group": "P6_3mc (186)", "unstrained_cell_to_which_the_indices_refer": {"a_ang": 3.107, "b_ang": 3.107, "c_ang": 4.979, "alpha": 90.0, "beta": 90.0, "gamma": 120.0}, "bulk_modulus_at_fixed_shape_and_sites_GPa": 211, "unstrained_gap_eV": 4.91}, "structures_r2SCAN": {"about": "The atoms are those nearest the guest, in Å from it, with z along the fault's normal.", "cell_ang": [[9.958, 0.0, 0.0], [0.0, 10.763, 0.0], [-2.489, 0.0, 23.493]], "at_a_height_of_-0.9_ang": ["Fe 0.000 0.000 0.000", "N 0.606 0.881 -1.606", "N 0.612 -0.013 1.864", "N -1.964 0.024 -0.002", "N 0.601 -1.960 0.022", "Al -0.014 -1.839 1.806", "Al 2.487 0.880 -1.535", "Al -0.013 2.641 -1.540", "N 3.074 0.021 -0.004", "Al -2.512 0.883 -1.541", "Al 2.500 -0.052 1.810", "Al -2.508 -0.052 1.813", "Al 2.492 -1.837 0.000", "Al -0.018 -0.051 -3.106", "Al -2.507 -1.840 -0.002", "Al -0.017 -2.753 -1.527", "N -1.909 -1.899 1.801", "Al -0.016 0.873 3.347"], "at_the_reference": ["Fe 0.000 0.000 0.000", "N 0.607 0.928 1.611", "N 0.607 0.928 -1.611", "N 0.607 -1.859 0.000", "N -1.968 0.000 0.000", "N 3.075 0.000 0.000", "Al 2.498 0.900 1.560", "Al 2.498 0.900 -1.560", "Al 2.498 -1.800 0.000", "Al -2.503 0.902 1.564", "Al -2.503 0.902 -1.564", "Al -2.503 -1.806 0.000", "Al -0.007 -2.702 -1.563", "Al -0.007 2.703 -1.560", "Al -0.007 -2.702 1.563", "Al -0.007 2.703 1.560", "Al -0.007 -0.003 -3.123", "Al -0.007 -0.003 3.123"]}, "run_times": ["r²SCAN relaxation of the perfect crystal, in the DFT code (4 atoms): 10 s on 8 vCPUs (AMD EPYC).", "a search of a boundary's structures on the learned potential PET-MAD (60 atoms): 63 s on 16 vCPUs (AMD EPYC).", "r²SCAN relaxation of a fault, with single points of it and of the perfect crystal, in the DFT code (60 atoms): 410 s on 16 vCPUs (AMD EPYC).", "a search of a guest's sites and forms on the learned potential PET-MAD (240 atoms): 137 s on 16 vCPUs (AMD EPYC).", "r²SCAN runs of the wide cell without a guest, in the DFT code, 2 runs (240 atoms): 17 to 88 s each on 16 vCPUs (AMD EPYC).", "r²SCAN relaxation and single point of a guest at one site, in the DFT code, 6 runs (240 atoms): 298 to 827 s each on 16 vCPUs (AMD EPYC, Intel Xeon).", "HSE06 single points on r²SCAN's structures, in the DFT code (240 atoms): 1,786 s on 32 vCPUs (Intel Xeon).", "PBEsol search for the perfect crystal's volume, in the DFT code (4 atoms): 4 s on 8 vCPUs (AMD EPYC).", "PBEsol single points on r²SCAN's structures, in the DFT code, 3 runs (240 atoms): 271 to 357 s each on 16 vCPUs (Intel Xeon 6975P-C, Intel Xeon Platinum 8488C)."]}